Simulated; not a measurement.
{"formula": "Fr2PbO3", "space_group": "Cmcm", "property": "band gap", "method": {"name": "HSE06, without phonons or spin–orbit coupling, but for the values that name the coupling", "program": "dft", "known_error": "In our tests on 150 semiconductors to which it gave 1 to 4 eV, HSE06 missed the measured gap by 0.3 eV on average, and was up to about 1 eV too narrow in ionic ones."}, "notes": ["HSE06's band edges were sought on its k-mesh, at points where the ground state's bands lie at or near their edges, and where its own levels pointed to a narrower gap. So a place that symmetry doesn't fix is usually taken from those bands, and is only rough.", "The change that spin–orbit coupling makes to the gap is from HSE06 made self-consistent with it.", "Coordinates of k are in the reciprocal axes of the conventional cell.", "The remaining notes are on the crystal's structure and ground state.", "Nearly all the compounds of Fr from which the hull is built are copies of like elements' compounds, so a missing competing phase is likelier than usual."], "structure": {"cell": {"a": 11.652, "b": 7.987, "c": 6.129}, "sites": [["Fr", "8g", 0.1632, 0.148, 0.25], ["Pb", "4c", 0, 0.5873, 0.25], ["O", "4c", 0, 0.8433, 0.25], ["O", "8e", 0.3789, 0, 0]], "relaxed_in": "r²SCAN", "starting_structure": "a guess, made by putting other elements into another crystal's structure, with its cell estimated from like compounds, by learned potentials and a fit to DFT's volumes"}, "values": {"band_gap_eV": 2.6, "gap_type": "indirect, but nearly direct", "valence_top_at": "near k = (0.67, 0, 0)", "conduction_bottom_at": "Γ", "least_direct_gap_eV": 2.62, "least_direct_gap_at": "Γ", "band_gap_with_spin_orbit_eV": 2.6, "least_direct_gap_with_spin_orbit_eV": 2.61}, "ground_state": {"method": "r²SCAN", "program": "dft", "energy_above_hull_meV_per_atom": 0, "band_gap_eV": 1.82, "band_gap_with_spin_orbit_eV": 1.82, "magnetic_order": "none"}, "run_times": {"this_property": ["HSE06 single point with band energies (12 atoms, 36 k-points, bands at 6 k-points): 20 s on 32 vCPUs (Intel Xeon).", "HSE06 single point (12 atoms, 3×3×3 k-mesh): 14 s on 16 vCPUs (Intel Xeon).", "HSE06+SOC single point (12 atoms, 3×3×3 k-mesh): 34 min on 32 vCPUs (Intel Xeon).", "Together these used 19 vCPU-hours."]}}